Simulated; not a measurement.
{"material": "C2/m Ga₂O₃(100) on I-42d CdSnP₂(100)", "family": "junctions of semiconductors and insulators", "design": {"substrate": "CdSnP2", "film": "Ga2O3", "fit": 1}, "method": "One abrupt interface between two stoichiometric slabs in vacuum, at 0 K, with the film strained to the substrate. Indices are on the axes of each space group's standard setting. Each crystal was relaxed beforehand in r²SCAN+rVV10 in VASP. The learned potential PET-MAD ranked its faces and endings, and with D3 chose the arrangement, and but for magnetic metals and some other magnets set the film's thinning and inner displacements and each slab's far face, which DFT holds as they are. r²SCAN+rVV10 in our DFT code (PAW, 480 eV, dipole correction) relaxed up to 6 Å on each side of the interface, and the same atoms of each slab alone, for up to three pairs of endings. The values are those of the pair with the highest work of separation less the cost of its two cuts, which is the potential's less what the bare slabs gain in DFT. Band edges are those of the unstrained bulk crystals in HSE06, plus any spin–orbit shift from r²SCAN in VASP, lined up by the atoms' potentials in each slab's middle, and followed to the interface along any field there.", "check_against_measurements": {"summary": "The valence offsets were compared with published measurements on 103 pairs, whatever face was measured, and the conduction offsets on 40, many of them derived from measured gaps. They were 0.91 and 0.93 eV off (root mean square). Half of the valence offsets were within 0.38 eV, but 19 missed by over 1 eV, and the worst by 3.9 eV. Sorted afterwards, those with a face that is said to be made neutral by a partly filled plane, or with a warning of a field, did no better than predicting no change, and those with a gap of over 6 eV were about 1.2 eV off. The work and the dipole are unchecked. About a fifth of the library was added after this comparison: most of its magnets, ordered alloys and semimetals, every crystal of over 24 atoms, and those with Pr, Nd or a noble gas.", "properties": {"valence offset": {"bar": "missed, with a mean error in a change of 0.92 eV, against a bar of 0.35 and 1.76 for predicting no change", "least_change_taken_as_resolved": "0.95 eV"}, "conduction offset": {"bar": "missed, with a mean error in a change of 0.70 eV, against a bar of 0.35 and 1.42 for predicting no change", "least_change_taken_as_resolved": "0.95 eV"}}}, "warnings": ["Nothing tests how far the two crystals would react in time, or whether this interface could be grown. Other faces, endings or oxygen contents can give very different values."], "caution": "Some of these results are doubtful; see the notes after them.", "substrate": {"formula": "CdSnP2", "space_group": "I-42d", "lattice_lengths_A": [5.911, 5.911, 11.564], "face": "(100)", "cells_in_the_ending": 1, "outer_planes_before_relaxing": "P₂, Cd₂Sn₂ at 1.5 Å, P₄ at 3.0 Å (the cut goes through a plane of P₄, and leaves it partly filled, with P₂)", "on_the_relaxed_bare_face": "each element's outermost atom lies at a depth of 0.0 Å for P, 1.5 Å for Sn and 1.7 Å for Cd", "hse06_gap_eV": 1.2, "r2scan_rvv10_gap_without_spin_orbit_coupling_eV": 0.82, "spin_orbit_coupling_included": true, "bare_ionisation_energy_eV": 5.47, "bare_electron_affinity_eV": 4.27}, "film": {"formula": "Ga2O3", "space_group": "C2/m", "lattice_lengths_A": [12.235, 3.04, 5.807], "face": "(100)", "cells_in_the_ending": 1, "outer_planes_before_relaxing": "GaO₂, Ga at 1.0 Å, O₂ at 2.1 Å", "on_the_relaxed_bare_face": "each element's outermost atom lies at a depth of 0.0 Å for O and 0.3 Å for Ga", "note": "The lattice lengths are the unstrained crystal's, and the bare levels the strained film's.", "hse06_gap_eV": 4.17, "r2scan_rvv10_gap_without_spin_orbit_coupling_eV": 2.97, "spin_orbit_coupling_included": true, "bare_ionisation_energy_eV": 8.23, "bare_electron_affinity_eV": 4.06}, "fit": "4 cells of Ga₂O₃(100) on 1 of CdSnP₂(100), with [010] along [010], in 68.4 Å² and 224 atoms; the film is strained by −0.4% and −2.8% in the plane and +2.0% along its normal", "values": {"valence_offset_eV": -2.07, "conduction_offset_eV": 0.9, "work_of_separation_J_per_m2": 0.26, "shortest_distance_across_A": 2.67, "interface_dipole_eV": 0.69, "alignment": "straddling (type I), with the lower conduction edge in CdSnP₂ and the higher valence edge in CdSnP₂"}, "standard_errors": {}, "definitions": {"valence_offset_eV": "The film's valence edge less the substrate's.", "conduction_offset_eV": "The film's conduction edge less the substrate's.", "work_of_separation_J_per_m2": "The energy to part the interface into two relaxed slabs, with the film still strained.", "shortest_distance_across_A": "The shortest distance between an atom of the substrate and one of the film.", "interface_dipole_eV": "How far joining raises the film's levels against the substrate's, from where a common vacuum level puts them."}, "search": ["the learned potential PET-MAD, with D3's dispersion, relaxed 32 placings, and has a work of separation of 0.24 J/m² for this one", "CdSnP₂ ends, before relaxing and in one cell of its face, in P₂, Cd₂Sn₂ at 1.5 Å, P₄ at 3.0 Å (the cut goes through a plane of P₄, and leaves it partly filled, with P₂)", "Ga₂O₃ ends, before relaxing and in one cell of its face, in GaO₂, Ga at 1.0 Å, O₂ at 2.1 Å"], "other_endings": [], "bonding": "shortest distance across 2.67 Å (Ga–P, the film's atom first); contacts within 1.17 times their covalent radii and 0.7 Å of both atoms' shortest: Ga–P 1.5 per nm² at 2.67 Å", "structure": {"cell_A": [[5.911, 0.0, 0.0], [0.0, 11.564, 0.0], [0.0, 0.0, 61.44]], "symbols": "P P Cd Cd Sn Sn P P P P Cd Cd Sn Sn P P P P Cd Cd Sn Sn P P P P Cd Cd Sn Sn P P P P Cd Cd Sn Sn P P P P Cd Cd Sn Sn P P P P Cd Cd Sn Sn P P P P Cd Cd Sn Sn P P O O Ga Ga O O Ga Ga O O O O Ga Ga O O Ga Ga O O O O Ga Ga O O Ga Ga O O O O Ga Ga O O Ga Ga O O O O Ga Ga O O Ga Ga O O O O Ga Ga O O Ga Ga O O O O Ga Ga O O Ga Ga O O O O Ga Ga O O Ga Ga O O O O Ga Ga O O Ga Ga O O O O Ga Ga O O Ga Ga O O O O Ga Ga O O Ga Ga O O O O Ga Ga O O Ga Ga O O O O Ga Ga O O Ga Ga O O O O Ga Ga O O Ga Ga O O O O Ga Ga O O Ga Ga O O O O Ga Ga O O Ga Ga O O", "substrate_atoms": 64, "positions_from_the_learned_potential_A": [[3.88, 8.16, 6.59], [2.32, 9.69, 6.67], [5.4, 2.18, 8.47], [3.31, 6.33, 8.27], [0.06, 8.89, 8.06], [3.44, 0.09, 8.05], [4.55, 10.14, 9.73], [1.64, 1.32, 9.46], [1.31, 7.21, 9.52], [4.41, 4.33, 9.49], [2.92, 8.65, 11.0], [0.1, 0.06, 11.1], [2.9, 2.88, 10.99], [5.89, 5.75, 11.03], [1.48, 4.34, 12.45], [4.48, 7.23, 12.5], [4.39, 1.45, 12.5], [1.48, 10.12, 12.55], [0.0, 2.89, 13.98], [2.96, 5.78, 13.98], [0.0, 8.67, 13.98], [2.96, 0.0, 13.98], [4.43, 10.12, 15.41], [1.52, 1.45, 15.46], [1.43, 7.23, 15.46], [4.43, 4.34, 15.5], [2.96, 8.67, 16.93], [0.0, 0.0, 16.93], [2.96, 2.89, 16.93], [0.0, 5.78, 16.93], [1.48, 4.34, 18.37], [4.48, 7.23, 18.41], [4.39, 1.45, 18.41], [1.48, 10.12, 18.46], [0.0, 2.89, 19.89], [2.96, 5.78, 19.89], [0.0, 8.67, 19.89], [2.96, 0.0, 19.89], [4.43, 10.12, 21.32], [1.52, 1.45, 21.37], [1.43, 7.23, 21.37], [4.43, 4.34, 21.41], [2.96, 8.67, 22.85], [0.0, 0.0, 22.85], [2.96, 2.89, 22.85], [0.0, 5.78, 22.85], [1.48, 4.34, 24.28], [4.48, 7.23, 24.32], [4.39, 1.45, 24.32], [1.48, 10.12, 24.37], [0.04, 2.85, 25.82], [2.82, 5.89, 25.71], [0.06, 8.66, 25.84], [2.98, 11.52, 25.8], [4.44, 10.07, 27.35], [1.65, 1.4, 27.3], [1.35, 7.15, 27.4], [4.29, 4.39, 27.02], [3.49, 7.96, 28.55], [5.57, 0.45, 28.55], [2.88, 3.13, 28.68], [5.44, 5.88, 28.7], [0.66, 3.95, 30.03], [4.96, 2.37, 30.06], [4.64, 7.42, 54.85], [4.64, 10.68, 54.82], [3.17, 0.38, 54.56], [4.65, 9.05, 53.93], [3.17, 9.04, 52.83], [3.17, 6.2, 52.66], [4.65, 0.38, 51.6], [0.21, 9.13, 50.87], [4.65, 10.35, 50.73], [4.65, 7.75, 50.66], [3.17, 8.94, 48.83], [0.21, 6.3, 48.73], [4.64, 7.52, 48.65], [3.17, 10.49, 47.81], [4.65, 10.46, 46.73], [4.65, 7.67, 46.71], [3.17, 7.63, 45.63], [4.65, 10.6, 44.79], [3.17, 0.26, 44.71], [3.17, 9.19, 44.61], [4.64, 10.39, 42.77], [4.64, 7.75, 42.67], [3.17, 8.97, 42.59], [4.65, 0.38, 41.75], [3.17, 0.35, 40.67], [3.17, 9.12, 40.65], [4.65, 9.08, 39.57], [0.21, 6.27, 38.73], [4.65, 7.5, 38.65], [4.65, 10.64, 38.55], [3.18, 0.25, 36.71], [0.22, 9.23, 36.63], [4.65, 10.44, 36.51], [3.17, 7.63, 35.77], [4.64, 7.61, 34.7], [4.65, 10.51, 34.53], [3.18, 10.53, 33.43], [4.64, 7.63, 32.81], [3.17, 8.9, 32.49], [3.16, 6.37, 32.5], [4.64, 1.64, 54.85], [4.64, 4.9, 54.82], [3.17, 6.17, 54.56], [4.65, 3.27, 53.93], [3.17, 3.26, 52.83], [3.17, 0.41, 52.66], [4.65, 6.16, 51.6], [0.21, 3.35, 50.87], [4.65, 4.56, 50.73], [4.65, 1.97, 50.66], [3.17, 3.16, 48.83], [0.21, 0.52, 48.73], [4.64, 1.74, 48.65], [3.17, 4.71, 47.81], [4.65, 4.68, 46.73], [4.65, 1.88, 46.71], [3.17, 1.85, 45.63], [4.65, 4.82, 44.79], [3.17, 6.05, 44.71], [3.17, 3.41, 44.61], [4.64, 4.61, 42.77], [4.64, 1.97, 42.67], [3.17, 3.19, 42.59], [4.65, 6.16, 41.75], [3.17, 6.13, 40.67], [3.17, 3.34, 40.65], [4.65, 3.3, 39.57], [0.21, 0.49, 38.73], [4.65, 1.72, 38.65], [4.65, 4.86, 38.55], [3.17, 6.05, 36.72], [0.21, 3.44, 36.61], [4.64, 4.66, 36.52], [3.19, 1.84, 35.77], [4.64, 1.78, 34.66], [4.63, 4.8, 34.56], [3.16, 4.76, 33.46], [4.65, 1.85, 32.7], [3.13, 3.13, 32.58], [3.17, 0.57, 32.49], [1.69, 7.42, 54.85], [1.69, 10.68, 54.82], [0.21, 0.38, 54.56], [1.69, 9.05, 53.93], [0.21, 9.04, 52.83], [0.21, 6.2, 52.66], [1.69, 0.38, 51.6], [3.17, 9.13, 50.87], [1.69, 10.35, 50.73], [1.69, 7.75, 50.66], [0.21, 8.94, 48.83], [3.17, 6.3, 48.73], [1.69, 7.52, 48.65], [0.21, 10.49, 47.81], [1.69, 10.46, 46.73], [1.69, 7.67, 46.71], [0.21, 7.63, 45.63], [1.69, 10.6, 44.79], [0.21, 0.26, 44.71], [0.21, 9.19, 44.61], [1.69, 10.39, 42.77], [1.69, 7.75, 42.67], [0.21, 8.97, 42.59], [1.69, 0.38, 41.75], [0.21, 0.35, 40.67], [0.21, 9.12, 40.65], [1.69, 9.08, 39.57], [3.17, 6.27, 38.73], [1.69, 7.5, 38.65], [1.69, 10.64, 38.55], [0.21, 0.26, 36.7], [3.17, 9.23, 36.63], [1.69, 10.45, 36.51], [0.21, 7.63, 35.77], [1.69, 7.61, 34.7], [1.7, 10.52, 34.53], [0.22, 10.52, 33.44], [1.69, 7.63, 32.82], [0.21, 8.89, 32.51], [0.21, 6.36, 32.52], [1.69, 1.64, 54.85], [1.69, 4.9, 54.82], [0.21, 6.17, 54.56], [1.69, 3.27, 53.93], [0.21, 3.26, 52.83], [0.21, 0.41, 52.66], [1.69, 6.16, 51.6], [3.17, 3.35, 50.87], [1.69, 4.56, 50.73], [1.69, 1.97, 50.66], [0.21, 3.16, 48.83], [3.17, 0.52, 48.73], [1.69, 1.74, 48.65], [0.21, 4.71, 47.81], [1.69, 4.68, 46.73], [1.69, 1.88, 46.71], [0.21, 1.85, 45.63], [1.69, 4.82, 44.79], [0.21, 6.05, 44.71], [0.21, 3.41, 44.61], [1.69, 4.61, 42.77], [1.69, 1.97, 42.67], [0.21, 3.19, 42.59], [1.69, 6.16, 41.75], [0.21, 6.13, 40.67], [0.21, 3.34, 40.65], [1.69, 3.3, 39.57], [3.17, 0.49, 38.73], [1.69, 1.72, 38.65], [1.69, 4.86, 38.55], [0.21, 6.05, 36.71], [3.18, 3.44, 36.63], [1.69, 4.65, 36.53], [0.19, 1.85, 35.74], [1.71, 1.77, 34.74], [1.71, 4.81, 34.58], [0.22, 4.77, 33.51], [1.7, 1.83, 32.86], [0.24, 3.1, 32.73], [0.25, 0.56, 32.5]], "relaxed_positions_A": [[3.88, 8.16, 6.59], [2.32, 9.69, 6.67], [5.4, 2.18, 8.47], [3.31, 6.33, 8.27], [0.06, 8.89, 8.06], [3.44, 0.09, 8.05], [4.55, 10.14, 9.73], [1.64, 1.32, 9.46], [1.31, 7.21, 9.52], [4.41, 4.33, 9.49], [2.92, 8.65, 11.0], [0.1, 0.06, 11.1], [2.9, 2.88, 10.99], [5.89, 5.75, 11.03], [1.48, 4.34, 12.45], [4.48, 7.23, 12.5], [4.39, 1.45, 12.5], [1.48, 10.12, 12.55], [0.0, 2.89, 13.98], [2.96, 5.78, 13.98], [0.0, 8.67, 13.98], [2.96, 0.0, 13.98], [4.43, 10.12, 15.41], [1.52, 1.45, 15.46], [1.43, 7.23, 15.46], [4.43, 4.34, 15.5], [2.96, 8.67, 16.93], [0.0, 0.0, 16.93], [2.96, 2.89, 16.93], [0.0, 5.78, 16.93], [1.48, 4.34, 18.37], [4.48, 7.23, 18.41], [4.39, 1.45, 18.41], [1.48, 10.12, 18.46], [0.0, 2.89, 19.89], [2.96, 5.78, 19.89], [0.0, 8.67, 19.89], [2.96, 0.0, 19.89], [4.43, 10.12, 21.32], [1.52, 1.45, 21.37], [1.43, 7.23, 21.37], [4.43, 4.34, 21.41], [2.96, 8.67, 22.85], [0.0, 0.0, 22.85], [2.96, 2.89, 22.85], [0.0, 5.78, 22.85], [1.48, 4.34, 24.28], [4.48, 7.23, 24.32], [4.39, 1.45, 24.32], [1.48, 10.12, 24.37], [0.03, 2.87, 25.83], [2.8, 5.91, 25.73], [0.04, 8.68, 25.84], [2.99, 11.5, 25.8], [4.44, 10.08, 27.36], [1.63, 1.4, 27.27], [1.33, 7.16, 27.4], [4.29, 4.39, 27.04], [3.46, 7.97, 28.54], [5.59, 0.45, 28.55], [2.84, 3.13, 28.65], [5.43, 5.88, 28.73], [0.66, 3.92, 30.05], [4.94, 2.36, 30.06], [4.65, 7.44, 54.84], [4.65, 10.7, 54.82], [3.17, 0.4, 54.56], [4.65, 9.06, 53.93], [3.17, 9.05, 52.83], [3.17, 6.21, 52.66], [4.65, 0.39, 51.6], [0.22, 9.14, 50.87], [4.65, 10.36, 50.73], [4.65, 7.76, 50.66], [3.17, 8.95, 48.83], [0.22, 6.31, 48.73], [4.65, 7.53, 48.65], [3.17, 10.51, 47.81], [4.65, 10.47, 46.73], [4.65, 7.68, 46.71], [3.17, 7.64, 45.63], [4.65, 10.61, 44.78], [3.18, 0.28, 44.71], [3.17, 9.2, 44.61], [4.65, 10.4, 42.77], [4.65, 7.76, 42.67], [3.17, 8.98, 42.59], [4.65, 0.39, 41.75], [3.17, 0.36, 40.67], [3.17, 9.13, 40.65], [4.65, 9.09, 39.57], [0.22, 6.28, 38.72], [4.65, 7.51, 38.65], [4.65, 10.65, 38.55], [3.18, 0.27, 36.71], [0.22, 9.24, 36.63], [4.65, 10.46, 36.51], [3.17, 7.64, 35.77], [4.65, 7.62, 34.7], [4.66, 10.52, 34.53], [3.18, 10.54, 33.44], [4.65, 7.64, 32.81], [3.18, 8.91, 32.51], [3.17, 6.38, 32.51], [4.65, 1.65, 54.84], [4.65, 4.91, 54.82], [3.17, 6.18, 54.56], [4.65, 3.28, 53.93], [3.17, 3.27, 52.83], [3.17, 0.43, 52.66], [4.65, 6.17, 51.6], [0.22, 3.36, 50.87], [4.65, 4.58, 50.73], [4.65, 1.98, 50.66], [3.17, 3.17, 48.83], [0.22, 0.53, 48.73], [4.65, 1.75, 48.65], [3.17, 4.72, 47.81], [4.65, 4.69, 46.73], [4.65, 1.9, 46.71], [3.17, 1.86, 45.63], [4.65, 4.83, 44.78], [3.18, 6.06, 44.71], [3.17, 3.42, 44.61], [4.65, 4.62, 42.77], [4.65, 1.98, 42.67], [3.17, 3.2, 42.59], [4.65, 6.18, 41.75], [3.17, 6.14, 40.67], [3.17, 3.35, 40.65], [4.65, 3.31, 39.57], [0.22, 0.5, 38.72], [4.65, 1.73, 38.65], [4.65, 4.87, 38.55], [3.17, 6.06, 36.72], [0.21, 3.45, 36.6], [4.65, 4.67, 36.52], [3.2, 1.86, 35.75], [4.64, 1.79, 34.64], [4.63, 4.82, 34.57], [3.16, 4.76, 33.47], [4.66, 1.87, 32.66], [3.14, 3.14, 32.59], [3.16, 0.58, 32.5], [1.69, 7.44, 54.84], [1.69, 10.7, 54.82], [0.22, 0.4, 54.56], [1.7, 9.06, 53.93], [0.22, 9.05, 52.83], [0.22, 6.21, 52.66], [1.7, 0.39, 51.6], [3.17, 9.14, 50.87], [1.7, 10.36, 50.73], [1.7, 7.76, 50.66], [0.22, 8.95, 48.83], [3.17, 6.31, 48.73], [1.69, 7.53, 48.65], [0.22, 10.51, 47.81], [1.7, 10.47, 46.73], [1.7, 7.68, 46.71], [0.22, 7.64, 45.63], [1.7, 10.61, 44.78], [0.22, 0.28, 44.71], [0.22, 9.2, 44.61], [1.69, 10.4, 42.77], [1.69, 7.76, 42.67], [0.22, 8.98, 42.59], [1.7, 0.39, 41.75], [0.22, 0.36, 40.67], [0.22, 9.13, 40.65], [1.7, 9.09, 39.57], [3.18, 6.28, 38.72], [1.7, 7.51, 38.65], [1.7, 10.65, 38.55], [0.21, 0.28, 36.7], [3.18, 9.24, 36.63], [1.7, 10.46, 36.51], [0.22, 7.65, 35.76], [1.7, 7.62, 34.7], [1.71, 10.52, 34.54], [0.23, 10.54, 33.45], [1.7, 7.64, 32.81], [0.22, 8.9, 32.52], [0.21, 6.38, 32.53], [1.69, 1.65, 54.84], [1.69, 4.91, 54.82], [0.22, 6.18, 54.56], [1.7, 3.28, 53.93], [0.22, 3.27, 52.83], [0.22, 0.43, 52.66], [1.7, 6.17, 51.6], [3.17, 3.36, 50.87], [1.7, 4.58, 50.73], [1.7, 1.98, 50.66], [0.22, 3.17, 48.83], [3.17, 0.53, 48.73], [1.69, 1.75, 48.65], [0.22, 4.72, 47.81], [1.7, 4.69, 46.73], [1.7, 1.9, 46.71], [0.22, 1.86, 45.63], [1.7, 4.83, 44.78], [0.22, 6.06, 44.71], [0.22, 3.42, 44.61], [1.69, 4.62, 42.77], [1.69, 1.98, 42.67], [0.22, 3.2, 42.59], [1.7, 6.18, 41.75], [0.22, 6.14, 40.67], [0.22, 3.35, 40.65], [1.7, 3.31, 39.57], [3.18, 0.5, 38.72], [1.7, 1.73, 38.65], [1.7, 4.87, 38.55], [0.22, 6.06, 36.72], [3.18, 3.45, 36.63], [1.7, 4.66, 36.52], [0.19, 1.86, 35.72], [1.71, 1.78, 34.74], [1.71, 4.82, 34.59], [0.22, 4.78, 33.51], [1.71, 1.84, 32.86], [0.24, 3.11, 32.76], [0.26, 0.57, 32.51]], "largest_force_eV_per_A": 0.045}, "notes_on_the_results": {"known_limit": "Our DFT code often warns that a k-mesh, which is shifted off Γ, lacks the crystal's symmetry. For 107 bulk crystals with that warning, the HSE06 gaps were within 0.1 eV of VASP's. Its effect on the slabs is untested. ", "warnings": ["CdSnP₂'s bare levels, and so the dipole, are those of its partly filled plane, and may be far from a real surface's. So may the line-up, where the crystals hardly bond."]}, "run_times": ["structure search with the learned potential PET-MAD and D3 (224 atoms): 763 s on 16 vCPUs (AMD EPYC).", "r²SCAN+rVV10 potentials and edges of a bulk crystal in our DFT code, 2 runs (8 to 10 atoms): 6 to 12 s each on 16 vCPUs (AMD EPYC).", "HSE06 band edges of a bulk crystal in our DFT code, 2 runs (8 to 10 atoms): 9 to 10 s each on 16 vCPUs (AMD EPYC).", "r²SCAN+rVV10 relaxation of a slab in our DFT code, 3 runs (64 to 224 atoms): 157 to 1,411 s each on 16 vCPUs (Intel Xeon).", "r²SCAN+rVV10 single point of a slab in our DFT code, 3 runs (64 to 224 atoms): 47 to 517 s each on 16 vCPUs (Intel Xeon)."]}